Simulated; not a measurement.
{"subject": "Diffusion of Zn along the Σ9 (221)[1-10] symmetric tilt boundary of Cu (fcc)", "series": ["Solutes and the host's own atoms diffusing along the Σ9 (221)[1-10] symmetric tilt boundary of Cu (fcc), in which the moving element changes", "Diffusion of Zn along grain boundaries of Cu (fcc), in which the boundary changes", "Diffusion of Zn along the Σ9 (221)[1-10] symmetric tilt boundary of metals, in which the host changes"], "method": "Plane-wave PAW r²SCAN, at a cutoff of 450 eV, with no spin–orbit coupling, zero-point energy, tunnelling or entropy. The periodic cell has 160 sites and one defect, 9.1 Å from its images. Its size is fixed, as are the atoms at its second boundary, 12.2 Å away. The perfect crystal's cell has 108 sites, and meshes that are about as dense. A learned potential proposed the defect's forms and the hops between them, some of several atoms at once, within about 4.5 Å of the boundary. An optimiser of ours then relaxed on r²SCAN's forces the forms that might be lowest, and the forms and saddles of the lowest routes, aiming at 0.03 eV/Å, on 5 k-points and with a Gaussian smearing of 0.25 eV. Those runs had no spin. Each relaxed hop was traced from end to end, in steps that move no atom by more than about 1 Å, so a short one may have no points but its ends and its top. No frequencies were calculated. Each energy is a single point on 31 k-points, with a search for lower electronic states, extrapolated from a smearing of 0.15 eV. There the program solves a few k-points and interpolates to the rest, and the search's trials take a coarser mesh. The other methods are such single points on r²SCAN's deciding structures, on 31 k-points, scaled to their own volume of Cu: PBEsol (360 eV, lengths × 0.9964) and RPBE (360 eV, lengths × 1.0269). Lengths, charges and moments are r²SCAN's. A route is a chain of hops that carries Zn on without end, at least partly along the named direction, and its migration barrier is its highest point over that defect's lowest form. A guest and its vacancy or extra atom travel together, within about half the cell's width, so routes on which they part are left out. Each activation energy counts from the lowest state in its own cell, so where the boundary binds the mover it can have a higher one than the crystal and still carry more. An activation energy adds the cost of forming that defect from the lowest state of Zn in the same cell, with the host's atoms taken from or given to the perfect crystal.", "known_errors": "In random cases without a gap, a second search, twice as hard and on another potential, changed the easiest direction's value by 0.03 eV on average (2% of the mean value), and by over 0.1 eV in 4 of 32, and the other direction's by 0.02 eV on average (1% of the mean value), and by over 0.1 eV in 3 of 32. In tests, mostly of metals' grain boundaries, a new search in a cell of about twice the area changed the easiest direction's value by 0.15 eV on average (8% of the mean value), and by over 0.1 eV in 7 of 12, and the other direction's by 0.13 eV on average (6% of the mean value), and by over 0.1 eV in 3 of 11. One ordered boundary or interface at 0 K isn't a real one, which is more disordered and has many routes.", "lab_check": "This sort missed its lab check, of activation energies in metals. Differences between guests in one metal were off by 0.41 eV, or 148% of their measured size. Differences between metals' self-diffusion were off by 0.50 eV, or 54% of their measured size. Most guests' measurements are of the triple product, which includes segregation, and were compared with the route's top over the guest in the perfect crystal. The median of three of our higher-energy boundaries stood for a polycrystal. Each was taken in its easiest direction, though a real polycrystal needs the harder ones too.", "clean_boundary": {"method": "r²SCAN", "crystal": "fcc", "sigma": 9, "disorientation_deg": 38.94, "energy_J_m2": 0.876, "excess_volume_A": 0.25, "work_of_separation_J_m2": 2.66, "roomiest_hole_radius_A": 1.96, "roomiest_hole_radius_in_the_bulk_A": 1.79, "repeat_in_coincidence_cells": 1, "found_by": "A search of 1,177 trials on interatomic potentials, ranked by the learned PET-MAD, varied the grains' slide, the boundary's number of atoms and its repeat, at the crystal's composition. r²SCAN relaxed the lowest candidates, and this is the lowest of those that ended soundly, or the simplest that ties with it."}, "in_the_perfect_crystal": [{"defect": "Zn on a site", "searched": {"PET-MAD": {"starts": 5, "forms": 1}, "r²SCAN": {"forms": 1}}, "forms": [{"form": "A", "Zn": {"neighbours_A": {"Cu": [2.54, 2.54, 2.54, 2.54, 2.54, 2.54, 2.54, 2.54, 2.54, 2.55, 2.55, 2.55]}, "next_atom_beyond_those_A": 3.58, "Voronoi_volume_A3": 11.6, "from_the_nearest_Cu_site_A": 0.0, "Bader_charge_e": 0.24}, "over_the_lowest_form_eV": {"r²SCAN": 0.0}}], "lowest_form_over_the_lowest_state_of_Zn_here_eV": {"r²SCAN": 0.0, "PBEsol": 0.0, "RPBE": 0.0}}, {"defect": "Zn in place of Cu, with one Cu vacancy", "searched": {"PET-MAD": {"starts": 20, "forms": 8, "paths": 21}, "r²SCAN": {"forms": 8, "paths": 2, "further_tops_looked_at": 9}}, "forms": [{"form": "A", "Zn": {"neighbours_A": {"Cu": [2.5, 2.51, 2.51, 2.51, 2.53, 2.53, 2.56, 2.56, 2.57, 2.57, 2.6]}, "next_atom_beyond_those_A": 3.5, "Voronoi_volume_A3": 12.6, "from_the_nearest_Cu_site_A": 0.07, "Bader_charge_e": 0.24}, "emptiest_Cu_site_before_it_was_emptied": {"neighbours_A": {"Cu": [2.53, 2.53, 2.53, 2.53, 2.53, 2.53, 2.53, 2.53, 2.53, 2.53, 2.53, 2.53]}, "next_atom_beyond_those_A": 3.58, "Voronoi_volume_A3": 11.4}, "nearest_atom_to_that_site_now_A": 2.46, "Zn_to_that_A": 2.46, "over_the_lowest_form_eV": {"r²SCAN": 0.0}}, {"form": "B", "Zn": {"neighbours_A": {"Cu": [2.54, 2.54, 2.54, 2.54, 2.54, 2.54, 2.55, 2.55, 2.55, 2.55, 2.55, 2.55]}, "next_atom_beyond_those_A": 3.58, "Voronoi_volume_A3": 11.7, "from_the_nearest_Cu_site_A": 0.0, "Bader_charge_e": 0.25}, "emptiest_Cu_site_before_it_was_emptied": {"neighbours_A": {"Cu": [2.53, 2.53, 2.53, 2.53, 2.53, 2.53, 2.53, 2.53, 2.53, 2.53, 2.53, 2.53]}, "next_atom_beyond_those_A": 3.58, "Voronoi_volume_A3": 11.4}, "nearest_atom_to_that_site_now_A": 2.49, "Zn_to_that_A": 7.58, "over_the_lowest_form_eV": {"r²SCAN": 0.06}}, {"form": "C", "Zn": {"neighbours_A": {"Cu": [2.53, 2.54, 2.54, 2.54, 2.54, 2.54, 2.55, 2.55, 2.55, 2.55, 2.55, 2.55]}, "next_atom_beyond_those_A": 3.57, "Voronoi_volume_A3": 11.7, "from_the_nearest_Cu_site_A": 0.01, "Bader_charge_e": 0.24}, "emptiest_Cu_site_before_it_was_emptied": {"neighbours_A": {"Cu": [2.53, 2.53, 2.53, 2.53, 2.53, 2.53, 2.53, 2.53, 2.53, 2.53, 2.53, 2.53]}, "next_atom_beyond_those_A": 3.58, "Voronoi_volume_A3": 11.4}, "nearest_atom_to_that_site_now_A": 2.49, "Zn_to_that_A": 4.37, "over_the_lowest_form_eV": {"r²SCAN": 0.07}}], "lowest_form_over_the_lowest_state_of_Zn_here_eV": {"r²SCAN": 1.09, "PBEsol": 1.18, "RPBE": 0.94}, "main_hops": [{"hop": 1, "between_forms": ["A", "A"], "atoms_that_move_A": [["Zn", 2.39]], "Zn_at_the_top": {"neighbours_A": {"Cu": [2.34, 2.35, 2.35, 2.35, 2.73, 2.73, 2.74, 2.74]}, "next_atom_beyond_those_A": 3.32, "Voronoi_volume_A3": 14.5, "Bader_charge_e": 0.32}, "top_over_its_two_ends_eV": {"r²SCAN": [0.59, 0.59]}, "top_over_the_lowest_form_eV": {"r²SCAN": 0.59}}, {"hop": 2, "between_forms": ["A", "C"], "atoms_that_move_A": [["Cu", 2.46]], "Cu_at_the_top": {"neighbours_A": {"Cu": [2.33, 2.34, 2.34, 2.34, 2.72, 2.72, 2.72, 2.72]}, "next_atom_beyond_those_A": 3.27, "Voronoi_volume_A3": 14.4, "Bader_charge_e": 0.08}, "top_over_its_two_ends_eV": {"r²SCAN": [0.81, 0.74]}, "top_over_the_lowest_form_eV": {"r²SCAN": 0.81}}], "lowest_route_in_any_direction": {"hops_in_a_repeat": 7, "repeat_A": 2.53, "highest_hop": 2, "migration_barrier_eV": {"r²SCAN": 0.81, "PBEsol": 0.82, "RPBE": 0.7}}}, {"defect": "Zn as an interstitial, or on a site beside an interstitial Cu atom", "not_calculated": "The learned potential put this defect's forms, and any routes that it found, over 1 eV above another's."}], "at_the_boundary": [{"defect": "Zn on a site", "searched": {"PET-MAD": {"starts": 23, "forms": 7}, "r²SCAN": {"forms": 5}}, "forms": [{"form": "A", "Zn": {"height_A": 1.53, "neighbours_A": {"Cu": [2.49, 2.5, 2.51, 2.51, 2.54, 2.54, 2.59, 2.59, 2.6, 2.6, 2.61]}, "next_atom_beyond_those_A": 3.05, "Voronoi_volume_A3": 12.4, "from_the_nearest_Cu_site_A": 0.05, "Bader_charge_e": 0.24}, "over_the_lowest_form_eV": {"r²SCAN": 0.0}}, {"form": "B", "Zn": {"height_A": 3.37, "neighbours_A": {"Cu": [2.52, 2.53, 2.53, 2.54, 2.54, 2.55, 2.55, 2.55, 2.57, 2.57, 2.57, 2.58]}, "next_atom_beyond_those_A": 3.52, "Voronoi_volume_A3": 11.7, "from_the_nearest_Cu_site_A": 0.02, "Bader_charge_e": 0.26}, "over_the_lowest_form_eV": {"r²SCAN": 0.07}}], "lowest_form_over_the_lowest_state_of_Zn_here_eV": {"r²SCAN": 0.0, "PBEsol": 0.0, "RPBE": 0.0}}, {"defect": "Zn in place of Cu, with one Cu vacancy", "searched": {"PET-MAD": {"starts": 178, "forms": 146, "paths": 115}, "r²SCAN": {"forms": 11, "paths": 10, "further_tops_looked_at": 9}}, "forms": [{"form": "A", "Zn": {"height_A": 0.15, "neighbours_A": {"Cu": [2.57, 2.57, 2.64, 2.64, 2.68, 2.69, 2.7, 2.7, 2.74, 2.89, 2.91, 3.17]}, "next_atom_beyond_those_A": 3.39, "Voronoi_volume_A3": 15.1, "from_the_nearest_Cu_site_A": 1.0, "Bader_charge_e": 0.34}, "emptiest_Cu_site_before_it_was_emptied": {"height_A": 0.54, "neighbours_A": {"Cu": [2.36, 2.45, 2.46, 2.46, 2.47, 2.47, 2.49, 2.49, 2.53, 2.53]}, "next_atom_beyond_those_A": 3.46, "Voronoi_volume_A3": 11.7}, "nearest_atom_to_that_site_now_A": 1.48, "Zn_to_that_A": 1.48, "over_the_lowest_form_eV": {"r²SCAN": 0.0}}, {"form": "B", "Zn": {"height_A": 1.06, "neighbours_A": {"Cu": [2.34, 2.41, 2.5, 2.5, 2.51, 2.56, 2.56, 2.58, 2.6, 2.69]}, "next_atom_beyond_those_A": 3.14, "Voronoi_volume_A3": 12.6, "from_the_nearest_Cu_site_A": 0.09, "Bader_charge_e": 0.25}, "emptiest_Cu_site_before_it_was_emptied": {"height_A": 0.54, "neighbours_A": {"Cu": [2.36, 2.45, 2.46, 2.46, 2.47, 2.47, 2.49, 2.49, 2.53, 2.53]}, "next_atom_beyond_those_A": 3.46, "Voronoi_volume_A3": 11.7}, "nearest_atom_to_that_site_now_A": 1.51, "Zn_to_that_A": 3.38, "host_atoms_well_off_their_sites": 1, "over_the_lowest_form_eV": {"r²SCAN": 0.17}}, {"form": "C", "Zn": {"height_A": 0.51, "neighbours_A": {"Cu": [2.41, 2.47, 2.47, 2.48, 2.48, 2.48, 2.5, 2.5, 2.57, 2.58]}, "next_atom_beyond_those_A": 3.42, "Voronoi_volume_A3": 12.1, "from_the_nearest_Cu_site_A": 0.08, "Bader_charge_e": 0.19}, "emptiest_Cu_site_before_it_was_emptied": {"height_A": 0.54, "neighbours_A": {"Cu": [2.36, 2.45, 2.46, 2.46, 2.47, 2.47, 2.49, 2.49, 2.53, 2.53]}, "next_atom_beyond_those_A": 3.46, "Voronoi_volume_A3": 11.7}, "nearest_atom_to_that_site_now_A": 1.51, "Zn_to_that_A": 4.21, "host_atoms_well_off_their_sites": 1, "over_the_lowest_form_eV": {"r²SCAN": 0.18}}, {"form": "D", "Zn": {"height_A": 0.86, "neighbours_A": {"Cu": [2.43, 2.47, 2.49, 2.54, 2.57, 2.57, 2.58, 2.65, 2.66, 2.67, 2.89]}, "next_atom_beyond_those_A": 3.31, "Voronoi_volume_A3": 13.0, "from_the_nearest_Cu_site_A": 0.19, "Bader_charge_e": 0.3}, "emptiest_Cu_site_before_it_was_emptied": {"height_A": 1.05, "neighbours_A": {"Cu": [2.36, 2.46, 2.46, 2.5, 2.53, 2.53, 2.53, 2.53, 2.56, 2.56]}, "next_atom_beyond_those_A": 3.07, "Voronoi_volume_A3": 12.4}, "nearest_atom_to_that_site_now_A": 1.95, "Zn_to_that_A": 4.43, "over_the_lowest_form_eV": {"r²SCAN": 0.27}}, {"form": "E", "Zn": {"height_A": 0.54, "neighbours_A": {"Cu": [2.35, 2.44, 2.44, 2.49, 2.49, 2.5, 2.51, 2.51, 2.54, 2.57]}, "next_atom_beyond_those_A": 3.43, "Voronoi_volume_A3": 11.9, "from_the_nearest_Cu_site_A": 0.05, "Bader_charge_e": 0.16}, "emptiest_Cu_site_before_it_was_emptied": {"height_A": 1.05, "neighbours_A": {"Cu": [2.36, 2.46, 2.46, 2.5, 2.53, 2.53, 2.53, 2.53, 2.56, 2.56]}, "next_atom_beyond_those_A": 3.07, "Voronoi_volume_A3": 12.4}, "nearest_atom_to_that_site_now_A": 2.03, "Zn_to_that_A": 3.46, "over_the_lowest_form_eV": {"r²SCAN": 0.31}}], "lowest_form_over_the_lowest_state_of_Zn_here_eV": {"r²SCAN": 0.51, "PBEsol": 0.5, "RPBE": 0.39}, "main_hops": [{"hop": 1, "between_forms": ["A", "C"], "atoms_that_move_A": [["Cu", 2.21], ["Zn", 1.52], ["Cu", 0.9]], "Zn_at_the_top": {"height_A": 0.38, "neighbours_A": {"Cu": [2.4, 2.47, 2.5, 2.51, 2.55, 2.58, 2.59, 2.59, 2.61, 2.66, 2.95]}, "next_atom_beyond_those_A": 3.48, "Voronoi_volume_A3": 12.6, "Bader_charge_e": 0.21}, "top_over_its_two_ends_eV": {"r²SCAN": [0.37, 0.2]}, "top_over_the_lowest_form_eV": {"r²SCAN": 0.37}}, {"hop": 2, "between_forms": ["one that isn't listed", "one that isn't listed"], "atoms_that_move_A": [["Cu", 2.31], ["Cu", 0.88]], "Cu_at_the_top": {"height_A": 0.27, "neighbours_A": {"Cu": [2.32, 2.41, 2.5, 2.52, 2.61, 2.67, 2.75, 2.83], "Zn": [2.46]}, "next_atom_beyond_those_A": 3.07, "Voronoi_volume_A3": 13.7, "Bader_charge_e": 0.02}, "top_over_the_lowest_form_eV": {"r²SCAN": 0.41}}, {"hop": 3, "between_forms": ["B", "B"], "atoms_that_move_A": [["Zn", 2.37], ["Cu", 1.51], ["Cu", 1.51]], "Zn_at_the_top": {"height_A": 0.89, "neighbours_A": {"Cu": [2.35, 2.39, 2.42, 2.44, 2.44]}, "next_atom_beyond_those_A": 2.82, "Voronoi_volume_A3": 14.9, "Bader_charge_e": 0.31}, "top_over_its_two_ends_eV": {"r²SCAN": [0.25, 0.25]}, "top_over_the_lowest_form_eV": {"r²SCAN": 0.43}}, {"hop": 4, "between_forms": ["D", "B"], "atoms_that_move_A": [["Cu", 2.23], ["Cu", 0.92]], "Cu_at_the_top": {"height_A": 0.32, "neighbours_A": {"Cu": [2.33, 2.41, 2.42, 2.5, 2.51, 2.6, 2.67, 2.82, 2.92]}, "next_atom_beyond_those_A": 3.0, "Voronoi_volume_A3": 13.6, "Bader_charge_e": 0.04}, "top_over_its_two_ends_eV": {"r²SCAN": [0.16, 0.26]}, "top_over_the_lowest_form_eV": {"r²SCAN": 0.43}}, {"hop": 5, "between_forms": ["one that isn't listed", "one that isn't listed"], "atoms_that_move_A": [["Cu", 2.36], ["Cu", 0.91]], "Cu_at_the_top": {"height_A": 0.37, "neighbours_A": {"Zn": [2.36], "Cu": [2.4, 2.4, 2.48, 2.56, 2.61, 2.7, 2.88, 2.93]}, "next_atom_beyond_those_A": 3.06, "Voronoi_volume_A3": 13.9, "Bader_charge_e": 0.02}, "top_over_the_lowest_form_eV": {"r²SCAN": 0.46}}, {"hop": 6, "between_forms": ["C", "E"], "atoms_that_move_A": [["Cu", 2.22], ["Cu", 0.9]], "Cu_at_the_top": {"height_A": 0.35, "neighbours_A": {"Cu": [2.35, 2.41, 2.42, 2.49, 2.56, 2.62, 2.65, 2.84]}, "next_atom_beyond_those_A": 3.0, "Voronoi_volume_A3": 13.9, "Bader_charge_e": 0.05}, "top_over_its_two_ends_eV": {"r²SCAN": [0.28, 0.15]}, "top_over_the_lowest_form_eV": {"r²SCAN": 0.46}}], "lowest_route_along_[1-10]": {"hops_in_a_repeat": 5, "repeat_A": {"[1-10]": 2.53, "[11-4]": 0.0}, "highest_hop": 4, "migration_barrier_eV": {"r²SCAN": 0.43, "PBEsol": 0.48, "RPBE": 0.39}}, "lowest_route_along_[11-4]": {"hops_in_a_repeat": 18, "repeat_A": {"[1-10]": 2.53, "[11-4]": 7.59}, "highest_hop": 6, "migration_barrier_eV": {"r²SCAN": 0.46, "PBEsol": 0.48, "RPBE": 0.42}}}, {"defect": "Zn as an interstitial, or on a site beside an interstitial Cu atom", "searched": {"PET-MAD": {"starts": 155, "forms": 49, "paths": 1710}, "r²SCAN": {"forms": 29, "paths": 14, "further_tops_looked_at": 40}}, "forms": [{"form": "A", "Zn": {"height_A": 0.51, "neighbours_A": {"Cu": [2.43, 2.5, 2.51, 2.52, 2.53, 2.54, 2.55, 2.55, 2.57, 2.6]}, "next_atom_beyond_those_A": 3.04, "Voronoi_volume_A3": 12.7, "from_the_nearest_Cu_site_A": 0.12, "Bader_charge_e": 0.23}, "Cu_atom_farthest_off_a_site": {"height_A": 0.45, "neighbours_A": {"Cu": [2.23, 2.26, 2.3, 2.3, 2.33, 2.35, 2.39, 2.41]}, "next_atom_beyond_those_A": 2.99, "Voronoi_volume_A3": 10.6, "from_the_nearest_Cu_site_A": 1.87}, "Zn_to_that_A": 3.04, "host_atoms_well_off_their_sites": 1, "over_the_lowest_form_eV": {"r²SCAN": 0.0}}, {"form": "B", "Zn": {"height_A": 1.53, "neighbours_A": {"Cu": [2.49, 2.5, 2.51, 2.51, 2.52, 2.53, 2.55, 2.61, 2.62, 2.62, 2.68, 2.97]}, "next_atom_beyond_those_A": 3.51, "Voronoi_volume_A3": 12.5, "from_the_nearest_Cu_site_A": 0.1, "Bader_charge_e": 0.24}, "Cu_atom_farthest_off_a_site": {"height_A": 0.47, "neighbours_A": {"Cu": [2.22, 2.25, 2.3, 2.3, 2.32, 2.34, 2.39, 2.41]}, "next_atom_beyond_those_A": 2.95, "Voronoi_volume_A3": 10.6, "from_the_nearest_Cu_site_A": 1.87}, "Zn_to_that_A": 4.17, "host_atoms_well_off_their_sites": 1, "over_the_lowest_form_eV": {"r²SCAN": 0.01}}, {"form": "C", "Zn": {"height_A": 1.03, "neighbours_A": {"Cu": [2.37, 2.47, 2.48, 2.48, 2.49, 2.54, 2.55, 2.6, 2.62, 2.62]}, "next_atom_beyond_those_A": 3.08, "Voronoi_volume_A3": 12.6, "from_the_nearest_Cu_site_A": 0.04, "Bader_charge_e": 0.27}, "Cu_atom_farthest_off_a_site": {"height_A": 0.47, "neighbours_A": {"Cu": [2.23, 2.24, 2.3, 2.31, 2.31, 2.34, 2.4, 2.43]}, "next_atom_beyond_those_A": 2.94, "Voronoi_volume_A3": 10.6, "from_the_nearest_Cu_site_A": 1.87}, "Zn_to_that_A": 4.3, "host_atoms_well_off_their_sites": 1, "over_the_lowest_form_eV": {"r²SCAN": 0.04}}, {"form": "D", "Zn": {"height_A": 0.6, "neighbours_A": {"Cu": [2.32, 2.37, 2.39, 2.41, 2.52, 2.54, 2.55, 2.66, 2.73, 2.76, 2.93]}, "next_atom_beyond_those_A": 3.2, "Voronoi_volume_A3": 12.3, "from_the_nearest_Cu_site_A": 0.22, "Bader_charge_e": 0.24}, "Cu_atom_farthest_off_a_site": {"height_A": 0.46, "neighbours_A": {"Cu": [2.23, 2.25, 2.31, 2.33, 2.34, 2.4, 2.41], "Zn": [2.32]}, "next_atom_beyond_those_A": 2.96, "Voronoi_volume_A3": 10.7, "from_the_nearest_Cu_site_A": 1.87}, "Zn_to_that_A": 2.32, "host_atoms_well_off_their_sites": 1, "over_the_lowest_form_eV": {"r²SCAN": 0.06}}, {"form": "E", "Zn": {"height_A": 1.19, "neighbours_A": {"Cu": [2.35, 2.45, 2.45, 2.45, 2.49, 2.5, 2.52, 2.53, 2.62, 2.68, 2.8]}, "next_atom_beyond_those_A": 3.33, "Voronoi_volume_A3": 12.1, "from_the_nearest_Cu_site_A": 0.2, "Bader_charge_e": 0.26}, "Cu_atom_farthest_off_a_site": {"height_A": 0.47, "neighbours_A": {"Cu": [2.23, 2.24, 2.3, 2.31, 2.34, 2.41, 2.46], "Zn": [2.35]}, "next_atom_beyond_those_A": 2.88, "Voronoi_volume_A3": 10.6, "from_the_nearest_Cu_site_A": 1.84}, "Zn_to_that_A": 2.35, "host_atoms_well_off_their_sites": 1, "over_the_lowest_form_eV": {"r²SCAN": 0.08}}, {"form": "F", "Zn": {"height_A": 1.19, "neighbours_A": {"Cu": [2.36, 2.45, 2.45, 2.46, 2.49, 2.5, 2.52, 2.53, 2.62, 2.67, 2.82]}, "next_atom_beyond_those_A": 3.31, "Voronoi_volume_A3": 12.1, "from_the_nearest_Cu_site_A": 0.16, "Bader_charge_e": 0.26}, "Cu_atom_farthest_off_a_site": {"height_A": 0.46, "neighbours_A": {"Cu": [2.24, 2.24, 2.29, 2.31, 2.33, 2.43, 2.48], "Zn": [2.36]}, "next_atom_beyond_those_A": 2.84, "Voronoi_volume_A3": 10.6, "from_the_nearest_Cu_site_A": 1.79}, "Zn_to_that_A": 2.36, "host_atoms_well_off_their_sites": 1, "over_the_lowest_form_eV": {"r²SCAN": 0.08}}, {"form": "G", "Zn": {"height_A": 0.46, "neighbours_A": {"Cu": [2.24, 2.28, 2.3, 2.31, 2.34, 2.37, 2.38, 2.42]}, "next_atom_beyond_those_A": 3.03, "Voronoi_volume_A3": 10.8, "from_the_nearest_Cu_site_A": 1.88, "Bader_charge_e": 0.15}, "over_the_lowest_form_eV": {"r²SCAN": 0.13}}, {"form": "H", "Zn": {"height_A": 1.3, "neighbours_A": {"Cu": [2.37, 2.41, 2.41, 2.44, 2.49, 2.49, 2.59, 2.62, 2.63, 2.93, 2.95]}, "next_atom_beyond_those_A": 3.37, "Voronoi_volume_A3": 12.4, "from_the_nearest_Cu_site_A": 1.41, "Bader_charge_e": 0.23}, "host_atoms_well_off_their_sites": 3, "over_the_lowest_form_eV": {"r²SCAN": 0.22}}, {"form": "I", "Zn": {"height_A": 0.84, "neighbours_A": {"Cu": [2.41, 2.51, 2.53, 2.54, 2.57, 2.66, 2.69, 2.72, 2.74, 2.88, 2.91]}, "next_atom_beyond_those_A": 3.13, "Voronoi_volume_A3": 13.6, "from_the_nearest_Cu_site_A": 0.7, "Bader_charge_e": 0.29}, "Cu_atom_farthest_off_a_site": {"height_A": 0.06, "neighbours_A": {"Cu": [2.3, 2.37, 2.41, 2.42, 2.43, 2.47, 2.58, 2.62, 2.65], "Zn": [2.69]}, "next_atom_beyond_those_A": 3.07, "Voronoi_volume_A3": 11.9, "from_the_nearest_Cu_site_A": 1.32}, "Zn_to_that_A": 2.69, "host_atoms_well_off_their_sites": 4, "over_the_lowest_form_eV": {"r²SCAN": 0.25}}], "lowest_form_over_the_lowest_state_of_Zn_here_eV": {"r²SCAN": 0.95, "PBEsol": 0.96, "RPBE": 0.83}, "main_hops": [{"hop": 1, "between_forms": ["H", "E"], "atoms_that_move_A": [["Zn", 1.27], ["Cu", 1.22], ["Cu", 1.03]], "Zn_at_the_top": {"height_A": 1.34, "neighbours_A": {"Cu": [2.34, 2.38, 2.39, 2.39, 2.41, 2.51, 2.58, 2.61, 2.63, 2.87, 3.0]}, "next_atom_beyond_those_A": 3.42, "Voronoi_volume_A3": 11.9, "Bader_charge_e": 0.22}, "top_over_its_two_ends_eV": {"r²SCAN": [0.07, 0.22]}, "top_over_the_lowest_form_eV": {"r²SCAN": 0.29}}, {"hop": 2, "between_forms": ["one that isn't listed", "one that isn't listed"], "atoms_that_move_A": [["Cu", 2.31], ["Cu", 2.15], ["Cu", 1.91]], "Cu_at_the_top": {"height_A": 1.32, "neighbours_A": {"Cu": [2.3, 2.33, 2.37, 2.38, 2.39, 2.51, 2.52, 2.59, 2.67, 2.87, 2.97]}, "next_atom_beyond_those_A": 3.43, "Voronoi_volume_A3": 11.6, "Bader_charge_e": -0.03}, "top_over_the_lowest_form_eV": {"r²SCAN": 0.31}}, {"hop": 3, "between_forms": ["one that isn't listed", "I"], "atoms_that_move_A": [["Cu", 1.57], ["Cu", 1.3], ["Cu", 1.11], ["Cu", 1.02]], "Cu_at_the_top": {"height_A": 0.69, "neighbours_A": {"Cu": [2.27, 2.28, 2.28, 2.31, 2.33, 2.43, 2.5, 2.51, 2.72]}, "next_atom_beyond_those_A": 3.02, "Voronoi_volume_A3": 11.0, "Bader_charge_e": -0.07}, "top_over_the_lowest_form_eV": {"r²SCAN": 0.35}}, {"hop": 4, "between_forms": ["I", "C"], "atoms_that_move_A": [["Cu", 1.37], ["Cu", 1.31], ["Cu", 1.13], ["Cu", 0.9]], "Cu_at_the_top": {"height_A": 0.01, "neighbours_A": {"Cu": [2.27, 2.32, 2.35, 2.37, 2.42, 2.58, 2.71], "Zn": [2.47]}, "next_atom_beyond_those_A": 3.06, "Voronoi_volume_A3": 12.3, "Bader_charge_e": -0.0}, "top_over_its_two_ends_eV": {"r²SCAN": [0.12, 0.33]}, "top_over_the_lowest_form_eV": {"r²SCAN": 0.37}}, {"hop": 5, "between_forms": ["one that isn't listed", "one that isn't listed"], "atoms_that_move_A": [["Cu", 1.48], ["Cu", 1.39], ["Cu", 1.22], ["Zn", 1.04]], "Zn_at_the_top": {"height_A": 0.63, "neighbours_A": {"Cu": [2.34, 2.35, 2.36, 2.44, 2.46, 2.63, 2.65, 2.74, 2.78]}, "next_atom_beyond_those_A": 3.04, "Voronoi_volume_A3": 12.7, "Bader_charge_e": 0.28}, "top_over_the_lowest_form_eV": {"r²SCAN": 0.43}}, {"hop": 6, "between_forms": ["B", "one that isn't listed"], "atoms_that_move_A": [["Cu", 2.51]], "Cu_at_the_top": {"height_A": 0.85, "neighbours_A": {"Cu": [2.26, 2.28, 2.31, 2.35, 2.37, 2.41, 2.46, 2.49]}, "next_atom_beyond_those_A": 2.94, "Voronoi_volume_A3": 11.4, "Bader_charge_e": -0.04}, "top_over_the_lowest_form_eV": {"r²SCAN": 0.44}}, {"hop": 7, "between_forms": ["one that isn't listed", "H"], "atoms_that_move_A": [["Cu", 1.83], ["Zn", 1.6], ["Cu", 1.28], ["Cu", 1.23]], "Zn_at_the_top": {"height_A": 1.54, "neighbours_A": {"Cu": [2.32, 2.33, 2.33, 2.43, 2.45, 2.48, 2.49, 2.64, 2.71]}, "next_atom_beyond_those_A": 2.93, "Voronoi_volume_A3": 11.9, "Bader_charge_e": 0.21}, "top_over_the_lowest_form_eV": {"r²SCAN": 0.47}}, {"hop": 8, "between_forms": ["B", "G"], "atoms_that_move_A": [["Cu", 2.33], ["Cu", 2.08], ["Zn", 2.07]], "Zn_at_the_top": {"height_A": 0.83, "neighbours_A": {"Cu": [2.28, 2.31, 2.32, 2.36, 2.38, 2.43, 2.49, 2.5]}, "next_atom_beyond_those_A": 2.91, "Voronoi_volume_A3": 11.5, "Bader_charge_e": 0.21}, "top_over_its_two_ends_eV": {"r²SCAN": [0.49, 0.37]}, "top_over_the_lowest_form_eV": {"r²SCAN": 0.51}}], "lowest_route_along_[1-10]": {"hops_in_a_repeat": 13, "repeat_A": {"[1-10]": 2.53, "[11-4]": 0.0}, "highest_hop": 4, "migration_barrier_eV": {"r²SCAN": 0.37, "PBEsol": 0.34, "RPBE": 0.31}}, "lowest_route_along_[11-4]": {"hops_in_a_repeat": 26, "repeat_A": {"[1-10]": 2.53, "[11-4]": 7.58}, "highest_hop": 8, "migration_barrier_eV": {"r²SCAN": 0.51, "PBEsol": 0.49, "RPBE": 0.44}}}], "result": {"in the perfect crystal": {"carried_in_r²SCAN_by": "Zn in place of Cu, with one Cu vacancy", "activation_energy_eV": {"r²SCAN": 1.91, "PBEsol": 2.01, "RPBE": 1.64}}, "along [1-10]": {"carried_in_r²SCAN_by": "Zn in place of Cu, with one Cu vacancy", "activation_energy_eV": {"r²SCAN": 0.94, "PBEsol": 0.98, "RPBE": 0.78}}, "along [11-4]": {"carried_in_r²SCAN_by": "Zn in place of Cu, with one Cu vacancy", "activation_energy_eV": {"r²SCAN": 0.97, "PBEsol": 0.98, "RPBE": 0.81}}, "segregation_energy_eV_negative_if_bound": {"r²SCAN": -0.05, "PBEsol": -0.06, "RPBE": -0.05}, "easiest_top_over_the_lowest_state_in_the_perfect_crystal_eV": {"r²SCAN": 0.89, "PBEsol": 0.92, "RPBE": 0.73}, "easiest_direction_less_the_perfect_crystal_eV": {"r²SCAN": -0.97, "PBEsol": -1.03, "RPBE": -0.86}, "agreement": "The methods agree on the sign. In r²SCAN, PBEsol and RPBE the activation energy is lower along the boundary. They span 0.17 eV, or 17% of the largest.", "with_the_segregation_energy_counted": {"about": "That difference plus the segregation energy is the change in the activation energy of the flux of Zn, while it's dilute and in equilibrium with the perfect crystal. A strongly bound one soon fills its sites, and then gains less.", "easiest_direction_less_the_perfect_crystal_eV": {"r²SCAN": -1.02, "PBEsol": -1.09, "RPBE": -0.91}, "agreement": "The methods agree on the sign. In r²SCAN, PBEsol and RPBE that flux has a lower activation energy along the boundary. They span 0.18 eV, or 17% of the largest."}, "log10_rates": {"about": "The common logarithm of (kT/h) exp(−E/kT), per second, with that activation energy as E. The prefactor is assumed, and entropies and correlation are left out, so it may be off by a few powers of ten.", "at_100_C": {"easiest direction": {"r²SCAN": 0.2, "PBEsol": -0.3, "RPBE": 2.4, "spread": 2.7}, "perfect crystal": {"r²SCAN": -12.9, "PBEsol": -14.3, "RPBE": -9.3, "spread": 5.0}}, "at_400_C": {"easiest direction": {"r²SCAN": 6.1, "PBEsol": 5.8, "RPBE": 7.3, "spread": 1.5}, "perfect crystal": {"r²SCAN": -1.2, "PBEsol": -1.9, "RPBE": 0.9, "spread": 2.8}}}}, "structures": {"of": "Zn in place of Cu, with one Cu vacancy, at the boundary, relaxed in r²SCAN", "cell_A": [[5.0567, 7.5851, 0.0], [-5.0567, 7.5851, 0.0], [0.0, 0.0, 24.3459]], "boundary_at_z_A": 12.17, "symbols": "Cu Cu Cu Cu Cu Cu Cu Cu Cu Cu Cu Cu Cu Cu Cu Cu Cu Cu Cu Cu Cu Cu Cu Cu Cu Cu Cu Cu Cu Cu Cu Cu Cu Cu Cu Cu Cu Cu Cu Cu Cu Cu Cu Cu Cu Cu Cu Cu Cu Cu Cu Cu Cu Cu Cu Cu Cu Cu Cu Cu Cu Cu Cu Cu Cu Cu Cu Cu Cu Cu Cu Cu Cu Cu Cu Cu Cu Cu Cu Cu Cu Cu Cu Cu Cu Cu Cu Cu Cu Cu Cu Cu Cu Cu Cu Cu Cu Cu Cu Cu Cu Cu Cu Cu Cu Cu Cu Cu Cu Cu Cu Cu Cu Cu Cu Cu Cu Cu Cu Cu Cu Cu Cu Cu Cu Cu Cu Cu Cu Cu Cu Cu Cu Cu Cu Cu Cu Cu Cu Cu Cu Cu Cu Cu Cu Cu Cu Cu Cu Cu Cu Cu Cu Cu Cu Cu Cu Cu Zn", "lowest_form_A": [[-2.53, 8.45, 0.55], [-1.26, 10.5, 1.05], [-2.53, 12.67, 1.56], [-1.26, 8.88, 22.79], [-2.53, 14.29, 23.3], [-1.26, 12.24, 23.8], [0.0, 0.87, 0.55], [1.26, 2.92, 1.05], [0.0, 5.09, 1.56], [1.26, 1.3, 22.79], [0.0, 6.71, 23.3], [1.26, 4.66, 23.8], [0.0, 8.45, 0.55], [1.26, 10.5, 1.05], [0.0, 12.67, 1.56], [1.26, 8.88, 22.79], [0.0, 14.29, 23.3], [1.26, 12.24, 23.8], [2.53, 8.45, 0.55], [3.79, 10.5, 1.05], [2.53, 12.67, 1.56], [3.79, 8.88, 22.79], [2.53, 14.29, 23.3], [3.79, 12.24, 23.8], [-1.26, 14.73, 2.22], [-2.52, 9.27, 2.87], [-1.26, 11.4, 3.4], [-2.52, 13.5, 4.0], [-1.26, 8.02, 4.64], [-2.52, 10.14, 5.21], [-1.26, 12.24, 5.79], [-2.52, 14.34, 6.41], [-1.26, 8.88, 7.03], [-2.52, 10.99, 7.6], [-1.26, 13.09, 8.19], [-2.52, 15.2, 8.8], [-1.25, 9.76, 9.43], [-2.51, 11.85, 10.0], [-1.25, 13.93, 10.57], [-2.48, 8.54, 11.23], [-2.48, 14.17, 12.7], [-2.51, 10.02, 13.66], [-1.25, 7.98, 14.35], [-2.5, 13.46, 15.02], [-1.26, 11.33, 15.45], [-2.52, 9.23, 16.12], [-1.26, 14.73, 16.77], [-2.52, 12.6, 17.34], [-1.26, 10.5, 17.9], [-2.52, 8.42, 18.55], [-1.26, 13.89, 19.14], [-2.52, 11.77, 19.7], [-1.26, 9.68, 20.34], [-2.53, 7.59, 20.95], [-1.26, 13.04, 21.48], [-2.53, 10.93, 22.12], [1.27, 7.15, 2.23], [0.0, 1.68, 2.86], [1.27, 3.82, 3.4], [0.0, 5.92, 4.0], [1.27, 0.43, 4.63], [0.0, 2.56, 5.2], [1.27, 4.66, 5.8], [0.01, 6.77, 6.42], [1.27, 1.29, 7.0], [0.0, 3.41, 7.58], [1.27, 5.51, 8.2], [0.01, 7.63, 8.83], [1.28, 2.14, 9.35], [0.01, 4.27, 9.96], [1.27, 6.34, 10.6], [0.03, 0.89, 11.22], [1.29, 2.97, 11.62], [0.02, 6.66, 12.7], [1.3, 4.62, 13.27], [0.01, 2.46, 13.71], [1.25, 0.39, 14.34], [0.02, 5.88, 15.03], [1.28, 3.74, 15.56], [0.0, 1.65, 16.14], [1.27, 7.15, 16.78], [0.01, 5.02, 17.36], [1.27, 2.91, 17.93], [0.0, 0.83, 18.56], [1.27, 6.31, 19.14], [0.0, 4.18, 19.72], [1.26, 2.1, 20.35], [0.0, 0.01, 20.96], [1.27, 5.46, 21.48], [0.0, 3.34, 22.12], [1.26, 14.73, 2.23], [0.0, 9.27, 2.87], [1.26, 11.41, 3.4], [0.0, 13.5, 4.0], [1.27, 8.01, 4.63], [0.0, 10.14, 5.21], [1.27, 12.25, 5.8], [0.01, 14.34, 6.41], [1.27, 8.87, 7.0], [0.01, 10.99, 7.6], [1.27, 13.1, 8.2], [0.01, 15.2, 8.8], [1.27, 9.72, 9.35], [0.0, 11.85, 10.0], [1.28, 13.93, 10.6], [-0.01, 8.54, 11.23], [1.27, 10.55, 11.62], [-0.02, 14.17, 12.7], [1.25, 12.21, 13.27], [0.0, 10.02, 13.66], [1.29, 7.98, 14.34], [-0.01, 13.46, 15.02], [1.26, 11.32, 15.56], [0.01, 9.23, 16.12], [1.27, 14.74, 16.78], [-0.0, 12.6, 17.34], [1.27, 10.5, 17.93], [0.0, 8.42, 18.55], [1.26, 13.9, 19.14], [0.0, 11.77, 19.7], [1.27, 9.68, 20.35], [0.0, 7.59, 20.95], [1.26, 13.04, 21.48], [0.0, 10.93, 22.12], [3.79, 14.73, 2.23], [2.53, 9.27, 2.86], [3.8, 11.41, 3.39], [2.53, 13.5, 4.0], [3.8, 8.01, 4.63], [2.53, 10.14, 5.2], [3.8, 12.26, 5.79], [2.53, 14.35, 6.42], [3.8, 8.87, 6.99], [2.54, 10.99, 7.58], [3.8, 13.11, 8.2], [2.54, 15.21, 8.83], [3.8, 9.71, 9.35], [2.54, 11.86, 9.96], [3.81, 13.93, 10.61], [2.53, 8.48, 11.22], [3.81, 10.53, 11.62], [2.52, 14.25, 12.7], [3.8, 12.23, 13.25], [2.54, 10.05, 13.71], [3.8, 7.98, 14.34], [2.53, 13.47, 15.03], [3.8, 11.33, 15.56], [2.54, 9.23, 16.14], [3.8, 14.74, 16.78], [2.53, 12.61, 17.36], [3.8, 10.5, 17.94], [2.53, 8.41, 18.56], [3.8, 13.9, 19.15], [2.53, 11.77, 19.72], [3.79, 9.68, 20.35], [2.53, 7.59, 20.96], [3.79, 13.04, 21.48], [2.53, 10.93, 22.12], [-1.25, 11.82, 12.32]], "top_of_the_easiest_route_A": [[-2.53, 8.45, 0.55], [-1.26, 10.5, 1.05], [-2.53, 12.67, 1.56], [-1.26, 8.88, 22.79], [-2.53, 14.29, 23.3], [-1.26, 12.24, 23.8], [0.0, 0.87, 0.55], [1.26, 2.92, 1.05], [0.0, 5.09, 1.56], [1.26, 1.3, 22.79], [0.0, 6.71, 23.3], [1.26, 4.66, 23.8], [0.0, 8.45, 0.55], [1.26, 10.5, 1.05], [0.0, 12.67, 1.56], [1.26, 8.88, 22.79], [0.0, 14.29, 23.3], [1.26, 12.24, 23.8], [2.53, 8.45, 0.55], [3.79, 10.5, 1.05], [2.53, 12.67, 1.56], [3.79, 8.88, 22.79], [2.53, 14.29, 23.3], [3.79, 12.24, 23.8], [-1.26, 14.74, 2.23], [-2.51, 9.28, 2.86], [-1.24, 11.42, 3.4], [-2.51, 13.52, 4.01], [-1.23, 8.03, 4.63], [-2.49, 10.17, 5.2], [-1.22, 12.27, 5.8], [-2.48, 14.38, 6.43], [-1.2, 8.91, 6.99], [-2.47, 11.03, 7.59], [-1.21, 13.13, 8.2], [-2.47, 15.25, 8.84], [-1.18, 9.78, 9.36], [-2.47, 11.9, 9.99], [-1.18, 14.01, 10.6], [-1.16, 10.63, 11.64], [-2.48, 14.16, 12.69], [-1.51, 12.07, 13.41], [-2.58, 9.92, 13.72], [-1.31, 7.92, 14.38], [-2.61, 13.44, 15.06], [-1.29, 11.25, 15.62], [-2.58, 9.17, 16.14], [-1.3, 14.69, 16.76], [-2.56, 12.58, 17.38], [-1.29, 10.46, 17.96], [-2.56, 8.38, 18.56], [-1.28, 13.87, 19.14], [-2.54, 11.75, 19.73], [-1.28, 9.66, 20.36], [-2.54, 7.58, 20.95], [-1.27, 13.04, 21.48], [-2.53, 10.92, 22.13], [1.27, 7.15, 2.23], [0.02, 1.7, 2.87], [1.28, 3.84, 3.4], [0.02, 5.93, 4.01], [1.29, 0.45, 4.62], [0.04, 2.58, 5.21], [1.3, 4.69, 5.8], [0.05, 6.8, 6.42], [1.31, 1.32, 6.98], [0.05, 3.43, 7.59], [1.32, 5.55, 8.21], [0.08, 7.68, 8.83], [1.32, 2.15, 9.35], [0.08, 4.3, 9.99], [1.33, 6.4, 10.6], [0.09, 0.6, 11.94], [1.32, 2.9, 11.63], [-0.04, 6.64, 12.69], [1.12, 4.6, 13.24], [-0.02, 2.43, 13.76], [1.19, 0.29, 14.3], [-0.08, 5.84, 15.03], [1.24, 3.71, 15.56], [-0.03, 1.6, 16.14], [1.22, 7.12, 16.79], [-0.03, 4.99, 17.36], [1.24, 2.88, 17.94], [-0.02, 0.8, 18.55], [1.24, 6.29, 19.15], [-0.02, 4.16, 19.72], [1.25, 2.08, 20.35], [-0.01, -0.01, 20.95], [1.26, 5.45, 21.48], [-0.01, 3.34, 22.12], [1.27, 14.74, 2.22], [0.02, 9.28, 2.87], [1.29, 11.42, 3.39], [0.02, 13.51, 4.0], [1.3, 8.03, 4.65], [0.04, 10.17, 5.21], [1.31, 12.26, 5.79], [0.05, 14.37, 6.41], [1.32, 8.91, 7.04], [0.06, 11.03, 7.6], [1.34, 13.12, 8.17], [0.06, 15.24, 8.79], [1.35, 9.81, 9.46], [0.08, 11.95, 10.0], [1.36, 14.03, 10.49], [0.16, 8.6, 11.3], [1.37, 10.89, 11.84], [0.28, 13.24, 12.49], [-0.02, 9.99, 13.72], [1.24, 7.93, 14.34], [-0.06, 13.38, 14.96], [1.24, 11.28, 15.47], [-0.03, 9.18, 16.14], [1.22, 14.68, 16.75], [-0.02, 12.57, 17.34], [1.24, 10.47, 17.91], [-0.03, 8.39, 18.56], [1.24, 13.87, 19.13], [-0.01, 11.75, 19.71], [1.25, 9.66, 20.34], [-0.01, 7.58, 20.96], [1.26, 13.04, 21.48], [-0.0, 10.93, 22.12], [3.8, 14.74, 2.23], [2.54, 9.28, 2.87], [3.81, 11.42, 3.4], [2.55, 13.51, 4.0], [3.82, 8.03, 4.64], [2.56, 10.16, 5.22], [3.83, 12.27, 5.8], [2.58, 14.37, 6.39], [3.84, 8.9, 7.0], [2.59, 11.02, 7.6], [3.86, 13.13, 8.19], [2.61, 15.24, 8.74], [3.87, 9.73, 9.37], [2.64, 11.9, 10.0], [3.88, 13.98, 10.56], [2.61, 8.54, 11.29], [3.92, 10.49, 11.63], [2.5, 14.19, 12.66], [3.64, 12.17, 13.24], [2.54, 9.94, 13.71], [3.8, 7.9, 14.3], [2.44, 13.41, 15.0], [3.75, 11.29, 15.55], [2.51, 9.18, 16.12], [3.75, 14.69, 16.78], [2.5, 12.57, 17.34], [3.77, 10.46, 17.93], [2.5, 8.39, 18.55], [3.77, 13.87, 19.14], [2.51, 11.75, 19.71], [3.78, 9.66, 20.34], [2.52, 7.58, 20.95], [3.78, 13.03, 21.48], [2.52, 10.92, 22.12], [-2.4, 8.51, 11.21]]}, "run_times": ["search for forms and paths on the learned potential PET-MAD, 24 runs (107 to 161 atoms): 2 to 2,328 s each on 8 vCPUs (AMD EPYC, Intel Xeon).", "search for forms and paths on the learned potential PET-MAD, 2 runs (159 to 161 atoms): 1,457 to 11,785 s each on 16 vCPUs (AMD EPYC).", "r²SCAN relaxations of forms, paths and saddles in the DFT code, 84 runs (159 to 161 atoms): 119 to 2,776 s each on 16 vCPUs (AMD EPYC, Intel Xeon).", "r²SCAN single point, with a search for lower electronic states, in the DFT code, 36 runs (107 to 161 atoms): 29 to 59 s each on one H200.", "PBEsol stresses of the perfect crystal, for its lattice, in the DFT code (1 atoms): 4 s on 16 vCPUs (AMD EPYC).", "PBEsol single point, with a search for lower electronic states, in the DFT code, 12 runs (159 to 161 atoms): 22 to 31 s each on one H200.", "RPBE stresses of the perfect crystal, for its lattice, in the DFT code (1 atoms): 5 s on 16 vCPUs (AMD EPYC).", "RPBE single point, with a search for lower electronic states, in the DFT code, 12 runs (159 to 161 atoms): 23 to 32 s each on one H200.", "r²SCAN single point, with a search for lower electronic states, in the DFT code, 2 runs (108 to 160 atoms): 371 to 700 s each on 16 vCPUs (AMD EPYC).", "PBEsol single point, with a search for lower electronic states, in the DFT code (160 atoms): 460 s on 16 vCPUs (AMD EPYC).", "RPBE single point, with a search for lower electronic states, in the DFT code (160 atoms): 468 s on 16 vCPUs (AMD EPYC).", "r²SCAN relaxations of forms, paths and saddles in the DFT code, 11 runs (107 to 108 atoms): 127 to 453 s each on 8 vCPUs (AMD EPYC, Intel Xeon).", "PBEsol single point, with a search for lower electronic states, in the DFT code, 5 runs (107 to 108 atoms): 311 to 593 s each on 8 vCPUs (AMD EPYC, Intel Xeon).", "RPBE single point, with a search for lower electronic states, in the DFT code, 5 runs (107 to 108 atoms): 339 to 633 s each on 8 vCPUs (AMD EPYC, Intel Xeon)."]}